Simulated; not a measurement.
{"material": "I4/mmm CaO₂(001) on I-42m Zr₃GeO₈(001)", "family": "junctions of semiconductors and insulators", "design": {"substrate": "Zr3GeO8", "film": "CaO2", "fit": 1}, "method": "One abrupt interface between two stoichiometric slabs in vacuum, at 0 K, with the film strained to the substrate. Indices are on the axes of each space group's standard setting. Each crystal was relaxed beforehand in r²SCAN+rVV10 in VASP. The learned potential PET-MAD ranked its faces and endings, and with D3 chose the arrangement, and but for magnetic metals and some other magnets set the film's thinning and inner displacements and each slab's far face, which DFT holds as they are. r²SCAN+rVV10 in our DFT code (PAW, 480 eV, dipole correction) relaxed up to 6 Å on each side of the interface, and the same atoms of each slab alone, for up to three pairs of endings. The values are those of the pair with the highest work of separation less the cost of its two cuts, which is the potential's less what the bare slabs gain in DFT. Band edges are those of the unstrained bulk crystals in HSE06, plus any spin–orbit shift from r²SCAN in VASP, lined up by the atoms' potentials in each slab's middle, and followed to the interface along any field there.", "check_against_measurements": {"summary": "The valence offsets were compared with published measurements on 103 pairs, whatever face was measured, and the conduction offsets on 40, many of them derived from measured gaps. They were 0.91 and 0.93 eV off (root mean square). Half of the valence offsets were within 0.38 eV, but 19 missed by over 1 eV, and the worst by 3.9 eV. Sorted afterwards, those with a face that is said to be made neutral by a partly filled plane, or with a warning of a field, did no better than predicting no change, and those with a gap of over 6 eV were about 1.2 eV off. The work and the dipole are unchecked. About a fifth of the library was added after this comparison: most of its magnets, ordered alloys and semimetals, every crystal of over 24 atoms, and those with Pr, Nd or a noble gas.", "properties": {"valence offset": {"bar": "missed, with a mean error in a change of 0.92 eV, against a bar of 0.35 and 1.76 for predicting no change", "least_change_taken_as_resolved": "0.95 eV"}, "conduction offset": {"bar": "missed, with a mean error in a change of 0.70 eV, against a bar of 0.35 and 1.42 for predicting no change", "least_change_taken_as_resolved": "0.95 eV"}}}, "known_limit": "Our DFT code often warns that a k-mesh, which is shifted off Γ, lacks the crystal's symmetry. For 107 bulk crystals with that warning, the HSE06 gaps were within 0.1 eV of VASP's. Its effect on the slabs is untested.", "warnings": ["Nothing tests how far the two crystals would react in time, or whether this interface could be grown. Other faces, endings or oxygen contents can give very different values."], "caution": "Some of these results are doubtful; see the notes after them.", "substrate": {"formula": "Zr3GeO8", "space_group": "I-42m", "lattice_lengths_A": [5.009, 5.009, 10.454], "face": "(001)", "cells_in_the_ending": 1, "outer_planes_before_relaxing": "O₂, ZrGe at 0.9 Å, O₂ at 1.9 Å, O₂ at 2.6 Å", "on_the_relaxed_bare_face": "each element's outermost atom lies at a depth of 0.0 Å for O, 0.7 Å for Ge and 0.9 Å for Zr", "hse06_gap_eV": 5.72, "r2scan_rvv10_gap_without_spin_orbit_coupling_eV": 4.58, "spin_orbit_coupling_included": true, "bare_ionisation_energy_eV": 8.66, "bare_electron_affinity_eV": 2.94}, "film": {"formula": "CaO2", "space_group": "I4/mmm", "lattice_lengths_A": [3.273, 3.273, 6.634], "face": "(001)", "cells_in_the_ending": 1, "outer_planes_before_relaxing": "O, Ca at 0.8 Å, O at 1.5 Å", "on_the_relaxed_bare_face": "each element's outermost atom lies at a depth of 0.0 Å for O and 0.8 Å for Ca", "note": "The lattice lengths are the unstrained crystal's, and the bare levels the strained film's.", "hse06_gap_eV": 5.11, "r2scan_rvv10_gap_without_spin_orbit_coupling_eV": 3.51, "spin_orbit_coupling_included": false, "bare_ionisation_energy_eV": 6.35, "bare_electron_affinity_eV": 1.24}, "fit": "5 cells of CaO₂(001) on 2 of Zr₃GeO₈(001), with [2-10] along [110], in 50.2 Å² and 186 atoms; the film is strained by −3.2% and −3.2% in the plane and +3.3% along its normal", "values": {"valence_offset_eV": 1.65, "conduction_offset_eV": 1.04, "work_of_separation_J_per_m2": 0.66, "shortest_distance_across_A": 2.17, "interface_dipole_eV": -0.66, "alignment": "staggered (type II), with the lower conduction edge in Zr₃GeO₈ and the higher valence edge in CaO₂"}, "standard_errors": {}, "definitions": {"valence_offset_eV": "The film's valence edge less the substrate's.", "conduction_offset_eV": "The film's conduction edge less the substrate's.", "work_of_separation_J_per_m2": "The energy to part the interface into two relaxed slabs, with the film still strained.", "shortest_distance_across_A": "The shortest distance between an atom of the substrate and one of the film.", "interface_dipole_eV": "How far joining raises the film's levels against the substrate's, from where a common vacuum level puts them."}, "search": ["the learned potential PET-MAD, with D3's dispersion, relaxed 32 placings of 2 pairs of endings, and has a work of separation of 0.47 J/m² for this one", "Zr₃GeO₈ ends, before relaxing and in one cell of its face, in O₂, ZrGe at 0.9 Å, O₂ at 1.9 Å, O₂ at 2.6 Å", "CaO₂ ends, before relaxing and in one cell of its face, in O, Ca at 0.8 Å, O at 1.5 Å"], "other_endings": ["in the same DFT with Zr₃GeO₈ ending in O₂, Zr₂ at 1.0 Å, O₂ at 1.9 Å, O₂ at 2.6 Å, which ranks 0.10 J/m² behind: valence offset +2.11 eV, conduction offset +1.51 eV, dipole −0.29 eV and work of separation 0.54 J/m², with a bare ionisation energy of 8.75 eV for Zr₃GeO₈ and Ca–O nearest across (its joined cell's furthest atom, of O, moved 0.50 Å)"], "bonding": "shortest distance across 2.17 Å (O–Zr, the film's atom first); contacts within 1.17 times their covalent radii and 0.7 Å of both atoms' shortest: O–Zr 4.0 per nm² at 2.17–2.48 Å, Ca–O 8.0 per nm² at 2.34–2.65 Å", "structure": {"cell_A": [[5.009, 5.009, 0.0], [-5.009, 5.009, 0.0], [0.0, 0.0, 56.0]], "symbols": "O O Zr Zr O O O O Zr Ge O O O O Zr Zr O O O O Zr Ge O O O O Zr Zr O O O O Zr Ge O O O O Zr Zr O O O O Zr Ge O O O O Zr Zr O O O O Zr Ge O O O O Zr Zr O O O O Zr Ge O O O O Zr Zr O O O O Zr Ge O O O O Zr Zr O O O O Zr Ge O O O Ca O O Ca O O Ca O O Ca O O Ca O O Ca O O Ca O O Ca O O Ca O O Ca O O Ca O O Ca O O Ca O O Ca O O Ca O O Ca O O Ca O O Ca O O Ca O O Ca O O Ca O O Ca O O Ca O O Ca O O Ca O O Ca O O Ca O O Ca O O Ca O O Ca O", "substrate_atoms": 96, "positions_from_the_learned_potential_A": [[1.16, 1.18, 7.44], [3.84, 3.85, 7.44], [-0.0, 2.51, 8.4], [-2.51, 5.02, 8.4], [-1.5, 6.52, 9.29], [1.5, 3.51, 9.29], [1.07, 1.08, 10.12], [-1.07, 8.94, 10.12], [2.5, 2.51, 11.0], [-0.0, 0.0, 11.03], [1.08, 3.93, 11.94], [-1.08, 6.09, 11.94], [3.49, 3.49, 12.68], [1.52, 1.52, 12.68], [-2.5, 5.01, 13.63], [0.0, 2.5, 13.63], [0.99, 4.02, 14.59], [-0.99, 5.99, 14.59], [3.57, 3.57, 15.31], [1.44, 1.44, 15.31], [0.0, 0.0, 16.25], [2.5, 2.5, 16.25], [-1.44, 6.44, 17.18], [1.44, 3.57, 17.18], [0.99, 0.99, 17.91], [4.02, 4.02, 17.91], [0.0, 2.5, 18.86], [-2.5, 5.01, 18.86], [-1.52, 6.53, 19.81], [1.52, 3.49, 19.81], [1.07, 1.07, 20.54], [3.94, 3.94, 20.54], [2.5, 2.5, 21.48], [0.0, 0.0, 21.48], [1.07, 3.94, 22.42], [-1.07, 6.08, 22.4], [3.48, 3.49, 23.17], [1.52, 1.54, 23.18], [-2.52, 5.0, 24.09], [0.0, 2.51, 24.09], [0.94, 4.06, 25.03], [-1.0, 6.01, 24.99], [3.54, 3.64, 25.91], [1.35, 1.45, 25.94], [4.91, 5.06, 26.67], [2.49, 2.51, 26.84], [-1.34, 6.38, 27.53], [1.4, 3.65, 27.66], [1.16, 6.19, 7.44], [-1.17, 3.85, 7.44], [-0.0, 7.52, 8.4], [2.5, 5.02, 8.4], [-1.5, 1.51, 9.29], [-3.51, 3.51, 9.29], [1.07, 6.09, 10.12], [-1.07, 3.93, 10.12], [-2.51, 2.51, 11.0], [-0.0, 5.01, 11.03], [-3.93, 3.93, 11.94], [3.93, 6.09, 11.94], [-1.52, 3.49, 12.68], [1.52, 6.53, 12.68], [2.5, 5.01, 13.63], [0.0, 7.51, 13.63], [0.99, 9.03, 14.59], [4.02, 5.99, 14.59], [-1.44, 3.57, 15.31], [1.44, 6.44, 15.31], [0.0, 5.01, 16.25], [-2.5, 2.5, 16.25], [3.57, 6.44, 17.18], [1.44, 8.58, 17.18], [0.99, 5.99, 17.91], [-0.99, 4.02, 17.91], [0.0, 7.51, 18.86], [2.5, 5.01, 18.86], [-1.52, 1.52, 19.81], [-3.49, 3.49, 19.81], [1.07, 6.08, 20.54], [-1.07, 3.94, 20.54], [-2.5, 2.5, 21.48], [0.0, 5.01, 21.48], [-3.93, 3.94, 22.4], [-1.06, 1.07, 22.42], [-1.53, 3.48, 23.19], [1.53, 6.54, 23.17], [2.49, 5.0, 24.08], [0.0, 7.52, 24.08], [0.9, 9.11, 24.98], [3.95, 6.06, 25.04], [-1.5, 3.69, 25.94], [1.33, 6.51, 25.91], [-0.02, 5.06, 26.67], [2.39, 7.62, 26.84], [3.47, 6.48, 27.66], [1.21, 8.76, 27.53], [1.93, 3.54, 48.56], [-2.08, 6.55, 47.74], [1.92, 3.54, 47.04], [-2.08, 6.56, 45.1], [1.92, 3.55, 44.33], [-2.08, 6.56, 43.59], [1.92, 3.55, 41.68], [-2.08, 6.56, 40.92], [1.92, 3.55, 40.16], [-2.08, 6.56, 38.25], [1.92, 3.55, 37.49], [-2.08, 6.56, 36.74], [1.92, 3.55, 34.83], [-2.09, 6.58, 33.99], [1.92, 3.59, 33.32], [-2.08, 6.63, 31.45], [1.9, 3.58, 30.11], [-2.1, 6.49, 29.96], [-0.08, 7.55, 48.56], [0.92, 5.55, 47.74], [-0.08, 7.55, 47.04], [0.92, 5.56, 45.1], [-0.08, 7.56, 44.33], [0.92, 5.56, 43.59], [-0.08, 7.56, 41.68], [0.92, 5.56, 40.92], [-0.08, 7.56, 40.16], [0.92, 5.55, 38.25], [-0.08, 7.56, 37.49], [0.92, 5.56, 36.74], [-0.08, 7.56, 34.83], [0.93, 5.56, 34.16], [-0.08, 7.56, 33.32], [0.99, 5.54, 31.04], [-0.08, 7.56, 30.53], [0.82, 5.62, 29.54], [-4.08, 5.55, 48.56], [-3.08, 3.54, 47.74], [-4.09, 5.55, 47.04], [-3.09, 3.56, 45.1], [-4.09, 5.56, 44.33], [-3.09, 3.55, 43.59], [-4.09, 5.55, 41.68], [-3.08, 3.55, 40.92], [-4.09, 5.56, 40.16], [-3.08, 3.55, 38.25], [-4.09, 5.56, 37.49], [-3.09, 3.55, 36.74], [-4.09, 5.55, 34.83], [-3.08, 3.53, 34.0], [-4.11, 5.53, 33.32], [-3.06, 3.46, 31.45], [-4.07, 5.56, 30.83], [-3.06, 3.61, 29.96], [-1.08, 4.54, 48.56], [-0.08, 2.54, 47.74], [-1.08, 4.54, 47.04], [-0.08, 2.55, 45.1], [-1.08, 4.56, 44.33], [-0.08, 2.55, 43.59], [-1.08, 4.55, 41.68], [-0.08, 2.55, 40.92], [-1.08, 4.55, 40.16], [-0.08, 2.55, 38.25], [-1.08, 4.55, 37.49], [-0.08, 2.55, 36.74], [-1.08, 4.55, 34.83], [-0.08, 2.55, 33.98], [-1.06, 4.58, 33.32], [-0.01, 2.58, 31.37], [-1.09, 4.54, 30.83], [-0.08, 2.54, 29.88], [2.93, 6.55, 48.56], [3.93, 4.55, 47.74], [2.92, 6.55, 47.04], [3.93, 4.56, 45.1], [2.92, 6.56, 44.33], [3.93, 4.55, 43.59], [2.93, 6.56, 41.68], [3.93, 4.55, 40.92], [2.92, 6.56, 40.16], [3.93, 4.55, 38.25], [2.93, 6.56, 37.49], [3.93, 4.55, 36.74], [2.93, 6.56, 34.83], [3.92, 4.55, 34.15], [2.93, 6.52, 33.33], [3.87, 4.57, 31.05], [2.94, 6.52, 30.1], [4.03, 4.48, 29.55]], "relaxed_positions_A": [[1.16, 1.18, 7.44], [3.84, 3.85, 7.44], [-0.0, 2.51, 8.4], [-2.51, 5.02, 8.4], [-1.5, 6.52, 9.29], [1.5, 3.51, 9.29], [1.07, 1.08, 10.12], [-1.07, 8.94, 10.12], [2.5, 2.51, 11.0], [-0.0, 0.0, 11.03], [1.08, 3.93, 11.94], [-1.08, 6.09, 11.94], [3.49, 3.49, 12.68], [1.52, 1.52, 12.68], [-2.5, 5.01, 13.63], [0.0, 2.5, 13.63], [0.99, 4.02, 14.59], [-0.99, 5.99, 14.59], [3.57, 3.57, 15.31], [1.44, 1.44, 15.31], [0.0, 0.0, 16.25], [2.5, 2.5, 16.25], [-1.44, 6.44, 17.18], [1.44, 3.57, 17.18], [0.99, 0.99, 17.91], [4.02, 4.02, 17.91], [0.0, 2.5, 18.86], [-2.5, 5.01, 18.86], [-1.52, 6.53, 19.81], [1.52, 3.49, 19.81], [1.07, 1.07, 20.54], [3.94, 3.94, 20.54], [2.5, 2.5, 21.48], [0.0, 0.0, 21.48], [1.05, 3.92, 22.4], [-1.07, 6.08, 22.4], [3.46, 3.49, 23.18], [1.52, 1.52, 23.15], [-2.53, 5.01, 24.15], [0.01, 2.5, 24.07], [0.91, 4.07, 25.01], [-1.01, 6.08, 25.01], [3.42, 3.74, 25.92], [1.38, 1.38, 25.81], [4.83, 5.07, 26.72], [2.43, 2.48, 26.74], [-1.39, 6.48, 27.56], [1.2, 3.4, 27.6], [1.16, 6.19, 7.44], [-1.17, 3.85, 7.44], [-0.0, 7.52, 8.4], [2.5, 5.02, 8.4], [-1.5, 1.51, 9.29], [-3.51, 3.51, 9.29], [1.07, 6.09, 10.12], [-1.07, 3.93, 10.12], [-2.51, 2.51, 11.0], [-0.0, 5.01, 11.03], [-3.93, 3.93, 11.94], [3.93, 6.09, 11.94], [-1.52, 3.49, 12.68], [1.52, 6.53, 12.68], [2.5, 5.01, 13.63], [0.0, 7.51, 13.63], [0.99, 9.03, 14.59], [4.02, 5.99, 14.59], [-1.44, 3.57, 15.31], [1.44, 6.44, 15.31], [0.0, 5.01, 16.25], [-2.5, 2.5, 16.25], [3.57, 6.44, 17.18], [1.44, 8.58, 17.18], [0.99, 5.99, 17.91], [-0.99, 4.02, 17.91], [0.0, 7.51, 18.86], [2.5, 5.01, 18.86], [-1.52, 1.52, 19.81], [-3.49, 3.49, 19.81], [1.07, 6.08, 20.54], [-1.07, 3.94, 20.54], [-2.5, 2.5, 21.48], [0.0, 5.01, 21.48], [-3.95, 3.92, 22.39], [-1.06, 1.07, 22.41], [-1.55, 3.48, 23.19], [1.52, 6.51, 23.14], [2.5, 5.0, 24.11], [0.02, 7.51, 24.05], [0.85, 9.09, 24.99], [3.96, 6.07, 25.02], [-1.57, 3.79, 25.91], [1.39, 6.51, 25.84], [0.02, 5.08, 26.7], [2.38, 7.67, 26.78], [3.6, 6.67, 27.58], [1.15, 8.71, 27.56], [2.04, 3.35, 48.58], [-1.97, 6.36, 47.77], [2.04, 3.35, 47.07], [-1.97, 6.37, 45.12], [2.04, 3.36, 44.35], [-1.97, 6.36, 43.61], [2.04, 3.36, 41.7], [-1.97, 6.37, 40.94], [2.04, 3.36, 40.19], [-1.97, 6.36, 38.28], [2.04, 3.36, 37.52], [-1.97, 6.36, 36.76], [2.04, 3.36, 34.85], [-1.97, 6.42, 33.88], [2.04, 3.45, 33.35], [-1.81, 6.38, 31.46], [1.9, 3.27, 29.85], [-2.11, 6.22, 30.01], [0.04, 7.36, 48.58], [1.04, 5.36, 47.77], [0.04, 7.36, 47.07], [1.04, 5.37, 45.12], [0.03, 7.37, 44.35], [1.04, 5.36, 43.61], [0.04, 7.37, 41.7], [1.04, 5.36, 40.94], [0.03, 7.37, 40.19], [1.04, 5.36, 38.28], [0.04, 7.37, 37.52], [1.04, 5.36, 36.76], [0.04, 7.37, 34.85], [1.04, 5.38, 34.28], [0.05, 7.38, 33.35], [0.78, 5.3, 29.79], [-0.13, 7.44, 29.5], [1.06, 5.84, 28.44], [-3.97, 5.35, 48.58], [-2.97, 3.35, 47.77], [-3.97, 5.35, 47.07], [-2.97, 3.36, 45.12], [-3.97, 5.37, 44.35], [-2.97, 3.36, 43.61], [-3.97, 5.36, 41.7], [-2.97, 3.36, 40.94], [-3.97, 5.36, 40.19], [-2.97, 3.36, 38.28], [-3.97, 5.36, 37.52], [-2.97, 3.36, 36.76], [-3.97, 5.36, 34.85], [-2.97, 3.32, 34.0], [-4.03, 5.31, 33.36], [-2.96, 3.02, 31.4], [-3.99, 5.36, 31.06], [-3.06, 3.48, 29.97], [-0.96, 4.35, 48.58], [0.04, 2.35, 47.77], [-0.97, 4.35, 47.07], [0.03, 2.36, 45.12], [-0.97, 4.36, 44.35], [0.03, 2.36, 43.61], [-0.96, 4.36, 41.7], [0.04, 2.36, 40.94], [-0.97, 4.36, 40.19], [0.04, 2.36, 38.28], [-0.97, 4.36, 37.52], [0.03, 2.36, 36.76], [-0.96, 4.36, 34.85], [0.04, 2.37, 34.02], [-0.94, 4.39, 33.35], [0.46, 2.62, 31.5], [-1.06, 4.28, 30.94], [-0.09, 2.24, 30.16], [3.04, 6.36, 48.58], [4.04, 4.35, 47.77], [3.04, 6.36, 47.07], [4.04, 4.37, 45.12], [3.04, 6.37, 44.35], [4.04, 4.36, 43.61], [3.04, 6.36, 41.7], [4.04, 4.36, 40.94], [3.04, 6.36, 40.19], [4.04, 4.36, 38.28], [3.04, 6.37, 37.52], [4.04, 4.36, 36.76], [3.04, 6.36, 34.85], [4.03, 4.34, 34.32], [3.06, 6.31, 33.34], [3.98, 4.38, 30.32], [2.89, 6.37, 29.8], [3.76, 4.34, 28.83]], "largest_force_eV_per_A": 0.079}, "notes_on_the_results": {"warnings": ["In the slab of CaO₂, the elements' potentials have shifted from the bulk's by amounts that differ by 0.51 eV, and their mean places its edges.", "The joined cell has rearranged, moving an atom of O in CaO₂ by 1.7 Å, and another search could end elsewhere."]}, "run_times": ["structure search with the learned potential PET-MAD and D3 (186 atoms): 363 s on 16 vCPUs (Intel Xeon).", "r²SCAN+rVV10 potentials and edges of a bulk crystal in our DFT code, 2 runs (3 to 12 atoms): 4 to 9 s each on 16 vCPUs (AMD EPYC, Intel Xeon).", "HSE06 band edges of a bulk crystal in our DFT code, 2 runs (3 to 12 atoms): 6 to 13 s each on 16 vCPUs (AMD EPYC).", "r²SCAN+rVV10 relaxation of a slab in our DFT code, 5 runs (90 to 186 atoms): 55 to 965 s each on 16 vCPUs (AMD EPYC).", "r²SCAN+rVV10 single point of a slab in our DFT code, 5 runs (90 to 186 atoms): 65 to 348 s each on 16 vCPUs (AMD EPYC)."]}